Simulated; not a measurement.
{"property": "how strain changes a point defect's energies", "host": "wurtzite AlN", "formula": "AlN", "defect": "Ge on a site of Al paired with Ti on a site of Al", "symbol": "Ge_Al–Ti_Al", "method": "Plane-wave PAW DFT, in a supercell of 300 sites with one k-point at Γ, Gaussian smearing of 0.01 eV and no symmetry, at 0 K and without vibrations, dispersion or spin–orbit coupling. Each charge starts from its own lowest site, structure and spin, which a search of many sites, rebonded shapes and random moves had found in r²SCAN and HSE06, without strain and with an older build. HSE06 relaxed the atoms to 0.005 eV/Å without strain, and to 0.01 at each strain of the series. DD-r²SCAN and r²SCAN each moved the atoms again, without strain. Each method has its own lattice and elastic constants, and its cutoff's middle is 510 eV in HSE06, 570 eV in DD-r²SCAN and 570 eV in r²SCAN. DD-r²SCAN is a dielectric-dependent global hybrid on r²SCAN, whose 23.6% of exact exchange is the inverse of r²SCAN's optical permittivity. G₀W₀ gives only the slope of the host's gap, on r²SCAN's orbitals and lattice and among 6×6×2 k-points, and warned that its gap or screening isn't converged. Each relaxed cell was searched for lower electronic states, with an open shell's net spin held. A strained one starts from the unstrained structure and magnetic order, so another form may come lower under strain. Dipoles come from the stress less the perfect supercell's, averaged over the defect's own symmetry. Charged formation energies have Kumagai and Oba's correction, with r²SCAN's static permittivity and its slope in the strain. Their dipoles take the band edge's own slope, in place of the program's estimated offset.", "known_error": "Against measurements, and as a share of their mean size, HSE06 missed the volumes of 12 dopants in Si, Ge, GaAs and diamond by 20% on average, the pressure shifts of 16 levels in Si, Ge, GaAs and InP by 19%, and the traceless dipoles of 6 defects in Si and diamond by 26%, with every clear sign right. Most of those levels' shifts are largely the band's own. No other host was checked, and so no oxide or nitride.", "definitions": "Strain and stress are positive in tension. The conventional cell's a lies along x and its b in the plane of x and y, and tensors are listed as xx, yy, zz, yz, xz and xy. The elastic dipole is minus the formation energy's slope in the strain, with the atoms' chemical potentials fixed. The relaxation volume is that energy's slope in the pressure, where 1 Å³ is 6.24 meV/GPa. It's the crystal's change of volume at a fixed number of sites. An atom's listed neighbours are only its nearest, and may leave out bonds that are over about a tenth longer. A charged defect's values depend on where its electrons go, and have the Fermi level tied to the valence band's top unless they name the conduction band. Where a strain splits either edge, dipoles and slopes take its mean, while the series takes the highest valence state and the lowest conduction one. Under biaxial strain the crystal is a film on the named plane with a free face, and under uniaxial stress a bar along the named direction with free sides, both by linear elasticity. Slopes are for the printed orientation under each equivalent plane or direction. The series takes at each sign the one that lowers the energy most, as if the defect could turn. Each charge is oriented and turned by itself, so the difference of two charges' printed slopes needn't be a level's. The values hold only for the printed form and its copies under the host's symmetry. Any form on an unlike site or along an unlike bond (basal instead of along c, or the reverse) wasn't strained, though it can lie close in energy and have slopes of the other sign.", "notes": ["At the charge +2: In the search this pair lay above its separated parts at every Fermi level, so it isn't bound, and would last only while they can't move.", "By the search it can also take the charge -2, at which it wasn't strained."], "host_crystal": {"space_group": "P6_3mc", "a_b_c_Å": {"HSE06": [3.105, 3.105, 4.968], "DD-r²SCAN": [3.094, 3.094, 4.951], "r²SCAN": [3.107, 3.107, 4.979]}, "volume_per_atom_Å3": {"HSE06": 10.37, "DD-r²SCAN": 10.26, "r²SCAN": 10.41}, "bulk_modulus_GPa": {"HSE06": 212, "DD-r²SCAN": 220, "r²SCAN": 210}, "elastic_constants_in_HSE06_GPa": {"C11": 406, "C12": 140, "C13": 110, "C33": 381, "C44": 123, "C66": 133}, "band_gap_eV": {"HSE06": 5.62, "DD-r²SCAN": 6.79, "r²SCAN": 4.91}, "gap_under_pressure_meV_per_GPa": {"HSE06": 43.7, "DD-r²SCAN": 43.8, "r²SCAN": 42.1, "G₀W₀": 47.5}, "dipole_to_add_per_unit_charge_for_the_conduction_band_in_HSE06_eV": [12.2, 12.2, 4.4, 0.0, 0.0, 0.0]}, "states": [{"charge": 2, "net_spin_μB": 0, "structure_in_HSE06": {"point_group_within_0.1_Å": "1", "in_words": "One Ge has 4 N at 1.85 to 1.88 Å, and lies on a site of Al, which in the perfect crystal has 4 neighbours at a mean 1.89 Å. One Ti has 4 N at 1.89 to 1.95 Å, and lies on a site of Al, which in the perfect crystal has 4 neighbours at a mean 1.89 Å.", "nearest_atoms_Å": ["Ge 0.79 -1.37 0.03", "Ti -0.79 1.37 -0.03", "N 2.32 -2.23 -0.57", "N -0.76 -2.22 -0.57", "N 0.78 -1.33 1.90", "N 0.81 0.41 -0.58", "N -0.78 3.18 -0.58", "N -2.35 0.45 -0.57", "N -0.78 1.36 1.88"]}, "Bader_charges_and_volumes_in_HSE06": "Ge +2.12 e and 8.3 Å³; Ti +2.12 e and 7.9 Å³; the perfect host's Al +2.48 e and 3.7 Å³; the perfect host's N -2.48 e and 17.0 Å³", "elastic_dipole_eV": {"HSE06": [-0.8, -0.7, 14.5, 0.1, -0.2, -0.5], "DD-r²SCAN": [-0.8, -0.7, 14.8, 0.1, -0.2, -0.5], "r²SCAN": [-0.2, -0.1, 15.3, 0.1, -0.2, -0.5]}, "relaxation_volume_Å3": {"HSE06": 3.8, "DD-r²SCAN": 3.7, "r²SCAN": 4.3}, "relaxation_volume_with_the_Fermi_level_at_the_conduction_band_Å3": {"HSE06": 17.8, "DD-r²SCAN": 17.7, "r²SCAN": 17.8}, "slopes_of_the_formation_energy": {"meV_per_%_of_biaxial_strain": {"(0 0 1)": {"HSE06": 99, "DD-r²SCAN": 99, "r²SCAN": 88}}, "meV_per_%_of_strain_under_uniaxial_stress": {"[1 0 0]": {"HSE06": 36, "DD-r²SCAN": 36, "r²SCAN": 32}, "[1 1 0]": {"HSE06": 40, "DD-r²SCAN": 41, "r²SCAN": 36}, "[0 1 0]": {"HSE06": 29, "DD-r²SCAN": 29, "r²SCAN": 25}}}}, {"charge": 1, "net_spin_μB": 1, "structure_in_HSE06": {"point_group_within_0.04_Å": "m", "in_words": "One Ge has 4 N at 1.85 to 1.88 Å, and lies on a site of Al, which in the perfect crystal has 4 neighbours at a mean 1.89 Å. One Ti has 4 N at 1.95 to 2.10 Å, and lies 0.18 Å from a site of Al, which in the perfect crystal has 4 neighbours at a mean 1.89 Å. The largest moments, in μB, are 0.82 on Ti.", "nearest_atoms_Å": ["Ge 0.00 -0.93 1.33", "Ti 0.00 0.93 -1.33", "N 0.00 0.84 0.78", "N 1.53 -1.82 0.74", "N -1.53 -1.82 0.74", "N 0.00 -0.94 3.21", "N 1.68 1.81 -1.78", "N -1.68 1.81 -1.78", "N 0.00 -1.04 -1.78"]}, "Bader_charges_and_volumes_in_HSE06": "Ge +2.12 e and 8.3 Å³; Ti +1.85 e and 9.0 Å³", "elastic_dipole_eV": {"HSE06": [5.8, 3.9, 10.3, -0.1, 0.0, 0.0], "DD-r²SCAN": [6.2, 4.2, 10.5, -0.1, 0.0, 0.0], "r²SCAN": [5.9, 4.1, 10.6, -0.2, 0.0, 0.0]}, "relaxation_volume_Å3": {"HSE06": 5.2, "DD-r²SCAN": 5.2, "r²SCAN": 5.4}, "relaxation_volume_with_the_Fermi_level_at_the_conduction_band_Å3": {"HSE06": 12.2, "DD-r²SCAN": 12.3, "r²SCAN": 12.2}, "slopes_of_the_formation_energy": {"meV_per_%_of_biaxial_strain": {"(0 0 1)": {"HSE06": -38, "DD-r²SCAN": -45, "r²SCAN": -41}}, "meV_per_%_of_strain_under_uniaxial_stress": {"[1 0 0]": {"HSE06": -26, "DD-r²SCAN": -29, "r²SCAN": -26}, "[1 1 0], [0 1 0]": {"HSE06": -8, "DD-r²SCAN": -10, "r²SCAN": -9}}}}, {"charge": -1, "net_spin_μB": 1, "structure_in_HSE06": {"point_group_within_0.04_Å": "m", "in_words": "One Ti has 1 N at 1.88 Å, 3 N at 2.06 to 2.20 Å and 1 Ge at 2.62 Å, and lies 0.31 Å from a site of Al, which in the perfect crystal has 4 neighbours at a mean 1.89 Å. One Ge has 3 N at 1.96 to 1.98 Å and 1 Ti at 2.62 Å, and lies 0.19 Å from a site of Al, which in the perfect crystal has 4 neighbours at a mean 1.89 Å. One N lies between the sites, with 2 Al at 1.80 Å, 1 Ti at 1.88 Å and 1 Al at 2.00 Å. A site of N, which in the perfect crystal has 4 neighbours at a mean 1.89 Å, is empty, with 1 Ti at 1.60 Å, 1 Ge at 1.84 Å and 2 Al at 2.06 Å from its middle. The largest moments, in μB, are 0.79 on Ti.", "nearest_atoms_Å": ["Ge 0.16 0.09 -1.69", "N 0.55 0.32 1.02", "Ti -1.03 -0.59 0.53", "Al 2.00 -0.73 0.90", "Al 0.36 2.10 0.90", "N -1.37 -0.79 -2.53", "N 1.83 -0.70 -2.38", "N 0.31 1.94 -2.38", "Al 0.36 0.21 3.00", "N -2.86 0.23 0.08", "N -1.23 -2.59 0.08", "N -1.27 -0.73 2.71"]}, "Bader_charges_and_volumes_in_HSE06": "Ti +1.79 e and 9.1 Å³; Ge +1.08 e and 13.4 Å³; N -2.23 e and 14.3 Å³", "elastic_dipole_eV": {"HSE06": [16.9, 17.3, 11.5, 3.4, 5.9, -0.3], "DD-r²SCAN": [17.7, 18.0, 12.3, 3.7, 6.4, -0.3], "r²SCAN": [16.8, 17.1, 11.0, 3.3, 5.8, -0.2]}, "relaxation_volume_Å3": {"HSE06": 11.4, "DD-r²SCAN": 11.4, "r²SCAN": 11.3}, "relaxation_volume_with_the_Fermi_level_at_the_conduction_band_Å3": {"HSE06": 4.4, "DD-r²SCAN": 4.4, "r²SCAN": 4.5}, "slopes_of_the_formation_energy": {"meV_per_%_of_biaxial_strain": {"(0 0 1)": {"HSE06": -276, "DD-r²SCAN": -288, "r²SCAN": -278}}, "meV_per_%_of_strain_under_uniaxial_stress": {"[1 0 0], [1 1 0]": {"HSE06": -96, "DD-r²SCAN": -100, "r²SCAN": -97}, "[0 1 0]": {"HSE06": -103, "DD-r²SCAN": -107, "r²SCAN": -103}}}}], "levels": [{"transition": "(+2/+1)", "notes": ["These charges' lowest forms are different centres, on unlike sites, along unlike axes or with their parts exchanged. So this level and its shifts hold only if the defect can move from one to the other."], "above_the_valence_band_eV": {"HSE06": 2.89, "DD-r²SCAN": 3.29, "r²SCAN": 2.57}, "growth_of_its_distance_from_the_valence_band_meV_per_GPa": {"HSE06": 9, "DD-r²SCAN": 10, "r²SCAN": 7}, "growth_of_its_distance_from_the_conduction_band_meV_per_GPa": {"HSE06": 35, "DD-r²SCAN": 34, "r²SCAN": 35}}, {"transition": "(+1/-1)", "notes": ["These charges' lowest forms are different centres, on unlike sites, along unlike axes or with their parts exchanged. So this level and its shifts hold only if the defect can move from one to the other."], "above_the_valence_band_eV": {"HSE06": 4.4, "DD-r²SCAN": 5.0, "r²SCAN": 3.75}, "growth_of_its_distance_from_the_valence_band_meV_per_GPa": {"HSE06": 19, "DD-r²SCAN": 19, "r²SCAN": 18}, "growth_of_its_distance_from_the_conduction_band_meV_per_GPa": {"HSE06": 24, "DD-r²SCAN": 24, "r²SCAN": 24}}], "agreement_of_the_methods": "Each of the defect's volumes and slopes has 3 methods. Of the 20 that aren't close to zero, they agree on every sign, and their range is a median 5% of the largest size. They agree on the order of the charges' volumes.", "series_in_HSE06": {"hydrostatic_pressure": {"volume_change_%": [-1.5, 0.0, 1.5], "pressure_GPa": [3.27, 0.0, -3.08], "band_gap_eV": [5.761, 5.623, 5.485], "charge_+2": {"change_in_formation_energy_meV": [77, 0, -73], "the_same_at_the_conduction_band_meV": [354, 0, -348], "mean_distance_from_Ge_to_its_4_nearest_N_Å": [1.858, 1.865, 1.873], "mean_distance_from_Ti_to_its_4_nearest_N_Å": [1.904, 1.911, 1.918]}, "charge_+1": {"change_in_formation_energy_meV": [106, 0, -102], "the_same_at_the_conduction_band_meV": [244, 0, -239], "mean_distance_from_Ge_to_its_4_nearest_N_Å": [1.862, 1.869, 1.877], "mean_distance_from_Ti_to_its_4_nearest_N_Å": [1.996, 2.005, 2.014]}, "charge_-1": {"change_in_formation_energy_meV": [225, 0, -224], "mean_distance_from_Ti_to_its_3_nearest_N_Å": [1.991, 1.999, 2.008], "mean_distance_from_Ge_to_its_3_nearest_N_Å": [1.961, 1.971, 1.981]}, "(+2/+1)_between_different_centres_above_the_valence_band_eV": [2.923, 2.894, 2.865], "(+1/-1)_between_different_centres_above_the_valence_band_eV": [4.462, 4.402, 4.341]}, "biaxial_strain_on_(0 0 1)": {"strain_%": [-2.0, -1.0, 0.0, 1.0, 2.0], "stress_GPa": [-10.51, -5.05, 0.0, 4.65, 8.92], "volume_change_per_unit_strain": 1.42, "band_gap_eV": [6.014, 5.84, 5.623, 5.405, 5.189], "rise_of_the_valence_top_beyond_its_mean_slope_meV": [28, -2, 0, -4, -15], "charge_+2": {"change_in_formation_energy_meV": [-150, -105, 0, 87, 159], "the_same_at_the_conduction_band_meV": [633, 330, 0, -348, -709], "mean_distance_from_Ge_to_its_4_nearest_N_Å": [1.852, 1.858, 1.865, 1.873, 1.88], "mean_distance_from_Ti_to_its_4_nearest_N_Å": [1.895, 1.903, 1.911, 1.919, 1.928]}, "charge_+1": {"change_in_formation_energy_meV": [97, 34, 0, -43, -95], "the_same_at_the_conduction_band_meV": [488, 252, 0, -261, -528], "mean_distance_from_Ge_to_its_4_nearest_N_Å": [1.853, 1.861, 1.869, 1.877, 1.886], "mean_distance_from_Ti_to_its_4_nearest_N_Å": [1.983, 1.994, 2.005, 2.016, 2.028]}, "charge_-1": {"change_in_formation_energy_meV": [513, 276, 0, -275, -549], "mean_distance_from_Ti_to_its_3_nearest_N_Å": [1.97, 1.984, 1.999, 2.014, 2.03], "mean_distance_from_Ge_to_its_3_nearest_N_Å": [1.943, 1.957, 1.971, 1.986, 2.003]}, "(+2/+1)_between_different_centres_above_the_valence_band_eV": [3.14, 3.033, 2.894, 2.763, 2.641], "(+1/-1)_between_different_centres_above_the_valence_band_eV": [4.61, 4.523, 4.402, 4.286, 4.175]}, "uniaxial_stress_along_[1 0 0]_unless_another_is_named": {"strain_%": [-1.0, 0.0, 1.0], "stress_GPa": [-3.53, 0.0, 3.35], "volume_change_per_unit_strain": 0.51, "band_gap_eV": [5.698, 5.623, 5.544], "charge_+2": {"direction": ["[1 1 0]", null, "[0 1 0]"], "change_in_formation_energy_meV": [-42, 0, 26], "the_same_at_the_conduction_band_meV": [109, 0, -132], "mean_distance_from_Ge_to_its_4_nearest_N_Å": [1.863, 1.865, 1.868], "mean_distance_from_Ti_to_its_4_nearest_N_Å": [1.909, 1.911, 1.914]}, "charge_+1": {"direction": ["[1 1 0]", null, "[1 0 0]"], "change_in_formation_energy_meV": [5, 0, -27], "the_same_at_the_conduction_band_meV": [81, 0, -106], "mean_distance_from_Ge_to_its_4_nearest_N_Å": [1.866, 1.869, 1.872], "mean_distance_from_Ti_to_its_4_nearest_N_Å": [2.001, 2.005, 2.009]}, "charge_-1": {"direction": ["[1 0 0]", null, "[0 1 0]"], "change_in_formation_energy_meV": [92, 0, -106], "mean_distance_from_Ti_to_its_3_nearest_N_Å": [1.994, 1.999, 2.005], "mean_distance_from_Ge_to_its_3_nearest_N_Å": [1.965, 1.971, 1.975]}, "(+2/+1)_between_different_centres_above_the_valence_band_eV": [2.941, 2.894, 2.841], "(+1/-1)_between_different_centres_above_the_valence_band_eV": [4.446, 4.402, 4.363]}}, "run_times": ["HSE06 relaxation and search for lower states of the perfect supercell, in the DFT code (300 atoms): 30 s on one H100.", "HSE06 relaxation and search for lower states, in the DFT code, 3 runs (300 atoms): 35 to 57 s each on one H100.", "HSE06 relaxations and searches for lower states under strain of the perfect supercell, in the DFT code, 5 runs (300 atoms): 50 to 97 s each on one H200.", "HSE06 relaxations and searches for lower states under strain, in the DFT code, 3 runs (300 atoms): 282 to 436 s each on one H100.", "DD-r²SCAN relaxation and search for lower states of the perfect supercell, in the DFT code (300 atoms): 43 s on one H200.", "DD-r²SCAN relaxation and search for lower states, in the DFT code, 3 runs (300 atoms): 50 to 79 s each on one H100.", "r²SCAN relaxation and search for lower states of the perfect supercell, in the DFT code (300 atoms): 66 s on 16 vCPUs (AMD EPYC).", "r²SCAN relaxation and search for lower states, in the DFT code, 3 runs (300 atoms): 320 to 419 s each on 16 vCPUs (AMD EPYC 9755, Intel Xeon)."]}